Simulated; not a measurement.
{"formula": "Na2BeH4", "space_group": "Pnma", "property": "band gap", "method": {"name": "HSE06, without phonons or spin–orbit coupling, but for the values that name the coupling", "program": "dft", "known_error": "In our tests on crystals other than halides to which it gave 4 to 6 eV, HSE06 missed 14 measured band gaps by 0.4 eV on average, nearly always too narrow, and 28 edges of absorption by as much, either way."}, "notes": ["HSE06's band edges were sought on its k-mesh, at points where the ground state's bands lie at or near their edges, and where its own levels pointed to a narrower gap. So a place that symmetry doesn't fix is usually taken from those bands, and is only rough.", "Coordinates of k are in the reciprocal axes of the conventional cell."], "structure": {"cell": {"a": 6.539, "b": 5.021, "c": 8.847}, "sites": [["Na", "4c", 0.0134, 0.25, 0.1855], ["Na", "4c", 0.3443, 0.25, 0.91], ["Be", "4c", 0.2694, 0.25, 0.5784], ["H", "4c", 0.1957, 0.25, 0.4246], ["H", "4c", 0.4868, 0.25, 0.5848], ["H", "8d", 0.1888, 0.0177, 0.6515]], "relaxed_in": "r²SCAN", "starting_structure": "a guess, made by putting other elements into another crystal's structure, and relaxing or resizing it with learned potentials"}, "values": {"band_gap_eV": 5.57, "gap_type": "indirect", "valence_top_at": "near k = (0, 0.22, 0)", "conduction_bottom_at": "zone-boundary point k = (0, 0.5, 0.5)", "least_direct_gap_eV": 5.74, "least_direct_gap_at": "near k = (0, 0.28, 0)", "band_gap_with_spin_orbit_eV": 5.57}, "ground_state": {"method": "r²SCAN", "program": "dft", "energy_above_hull_meV_per_atom": 0, "band_gap_eV": 5.03, "magnetic_order": "none"}, "notes_on_the_results": {"notes": ["Spin–orbit coupling doesn't change the gap in r²SCAN on this structure, and so is taken not to change HSE06's."]}, "run_times": {"this_property": ["HSE06 single point with band energies (28 atoms, 24 k-points, bands at 5 k-points): 11 s on 16 vCPUs (AMD EPYC).", "r²SCAN+SOC single point with band energies (28 atoms, 36 k-points, with a search for the band edges over many further k-points): 7 s on 16 vCPUs (AMD EPYC).", "Together these used 4.8 vCPU-minutes.", "Of these, the runs added for a study of the band edges with spin–orbit coupling (methods run: r²SCAN+SOC) used 1.9 vCPU-minutes.", "A calculation may also rest on runs that weren't added for it."]}}